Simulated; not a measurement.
{"formula": "Ti5Ru6Sn", "space_group": "Immm", "property": "plasma frequency and Fermi velocity", "method": {"name": "r²SCAN", "program": "The DFT code and BoltzTraP2 26.3.1", "known_error": "In our tests on 28 metals, its plasma frequencies missed the measured ones by 13% in the median and were mostly too high, most of all in the magnets Fe and FeSn, at 1.7 and 2.6 times the measured."}, "notes": ["BoltzTraP2 interpolated the bands from 4063 irreducible k-points. The sums over the Fermi surface are at 300 K, without spin–orbit coupling. The plasma frequency is Drude's, unscreened. All electrons are taken to have one mean free path λ, which isn't calculated. Correlations that make electrons heavier are left out."], "structure": {"cell": {"a": 4.365, "b": 6.187, "c": 13.102}, "sites": [["Ti", "2a", 0, 0, 0], ["Ti", "4i", 0, 0, 0.3351], ["Ti", "4j", 0.5, 0, 0.1679], ["Ru", "4h", 0, 0.2606, 0.5], ["Ru", "8l", 0, 0.2448, 0.1702], ["Sn", "2d", 0.5, 0, 0.5]], "relaxed_in": "r²SCAN", "starting_structure": "a guess, made by putting other elements into another crystal's structure, and relaxing or resizing it with learned potentials"}, "values": {"plasma_frequency_eV": 1.53, "rms_fermi_velocity_1e5_m_per_s": 3.43, "resistivity_times_mean_free_path_1e-16_ohm_m2": 78.0, "lowest_plasma_frequency_eV": 1.28, "highest_plasma_frequency_eV": 1.72, "resistivity_times_mean_free_path_along_best_axis_1e-16_ohm_m2": 65.0, "resistivity_times_mean_free_path_along_worst_axis_1e-16_ohm_m2": 104}, "ground_state": {"method": "r²SCAN", "program": "dft", "energy_above_hull_meV_per_atom": 8, "magnetic_order": "none"}, "notes_on_the_results": {"notes": ["The plasma frequency is 1.72 eV along a, 1.56 along c and 1.28 along b, with a root mean square of 1.53. On their own k-mesh, these sums have 0.11 states per eV and atom at the Fermi level.", "The resistivity times λ is 65.0 × 10⁻¹⁶ Ω m² along a, 74.3 along c and 104 along b, with a harmonic mean of 78.0."]}, "run_times": {"this_property": ["r²SCAN single point with band energies, 13 runs (12 atoms, 243 k-points): from 8 s (bands at 77 k-points) to 37 s (bands at 1,016 k-points) on 16 vCPUs (AMD EPYC), summing to 5.1 min.", "BoltzTraP2, band interpolation and Boltzmann transport, 4 runs (12 atoms, 5 bands): from 2 s (77 irreducible k-points) to 9 s (1,331 irreducible k-points) on 4 vCPUs (AMD EPYC), summing to 18 s.", "BoltzTraP2, band interpolation and Boltzmann transport (12 atoms, 5 bands, 4,063 irreducible k-points): 45 s on 32 vCPUs (AMD EPYC).", "Together these used 1.8 vCPU-hours."]}}